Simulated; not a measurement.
{"film": "amorphous In–Zn oxide (In:Zn = 1:3)", "defect": "one added O", "series": "Added O atoms in amorphous In–Zn oxide (In:Zn = 1:3), from site to site", "method": "Plane-wave PAW DFT in our DFT code, at the one k-point (¼, ¼, ¼) and at the film's own fixed lattice. r²SCAN found the structures, with the middle of a smooth cutoff at 330 eV in the searches and then at 540 eV. HSE06, DD-PBE0 and HISS are single points at those structures, at 510 eV. DD-PBE0 has 1/ε∞ = 0.252 of exact exchange, by the film's calculated ε∞, and HISS is a double range-separated hybrid. An even number of electrons was relaxed without spin, and then tested for a lower magnetic state in r²SCAN, but in the hybrids only at a peroxide's saddles with a narrow gap. \"HSE06, relaxed\" is no single point, but has each structure converged again in HSE06. At each charge DFT relaxed starting structures about the site. Where a first round of those gave a form of the wanted sort, with an even number of electrons, a learned potential proposed more. The lowest form of that sort was taken, which needn't be the lowest in the cell. Where hops were searched, it then settled, step by step, into any lower minimum that it reaches with its charge kept, either over less than 0.2 eV or, if that minimum is no hop away, by a way no higher than its lowest hop. The film wasn't annealed about it. At −2 the added O is an oxide ion like the rest, and is taken to be the one that is left over when all O are matched to the perfect film's sites by the least movement. At 0 two O are bonded, as a peroxide. The first starts lay within about 3.5 Å of the chosen O, and were followed wherever they relaxed to. The charge −1, which has one hole within 4.2 Å of the added O, was searched from their forms. A single hole counts as trapped if two atoms have at least 0.45 of its spin in r²SCAN, by Hirshfeld's moments. r²SCAN tends to spread a hole, and to distort the film too little about it. It may find none where a hybrid would, and the hybrids' single points may bind one too weakly. That, or a missed form, would make the correlation energy U too low. So a hole was also relaxed in HSE06 directly, with the metals pushed back from one O near the defect, and the spin set there. It began from r²SCAN's lowest minimum, or from the form with no hole, and r²SCAN's starts may include its result. In \"HSE06, relaxed\", levels and comparisons between sites take the lower of the two forms, unless that hole went over 4.2 Å away. Where it's over 0.1 eV the lower, those comparisons leave out the other methods' values that involve this charge, as a film's means always do. They leave out those values in every method where HSE06's hole didn't stay at the defect, and r²SCAN's lies over 0.2 eV above one that spread or went elsewhere. A hop moves the defect by over 1.5 Å, or changes which anions are bonded to each other. It keeps its charge all the way, and in r²SCAN has a barrier back of at least 0.15 eV. Ways on which the charge leaves for a band weren't aimed at, and don't count. An oxide ion often moves by pushing on the next, so any O within 3 Å of it may make that move. But where the spare's own place moves no more than 1.5 Å, it's called a rearrangement, and isn't ranked among the ion's hops. A peroxide's paths were searched without spin, so a lower one on which its two holes part would be missed. A hop's barrier is r²SCAN's highest saddle over the start, with no zero-point energy or correction for images. Where it has several, those within 0.1 eV of that one were tested too, and some lower ones, as where its prefactor is large. So was every saddle at which a peroxide's bond is over 1.6 Å long, or shared with a third O, as the hybrids raise those. Its rate adds the waiting time over any of them that lengthens the wait by a quarter or more in some method. An untested one may still be the slowest. A rate is along that one way, and counts no time in any minimum but the start. A hop's end may fall further. A single hop may be undone, so these aren't the activation energies of diffusion. Climbing-image nudged elastic bands (NEBs) ran towards the likeliest neighbouring minima. A saddle was sought at each hump, and any that converged was relaxed down both sides, until saddles, or NEBs with no hump, joined the two ends, or a few rounds had run. The lowest hops found are given, with each sort of end in turn. Rates are from harmonic transition-state theory with quantum modes and no thermal expansion, times Skodje and Truhlar's tunnelling factor for a parabolic barrier. A prefactor is one saddle's rate divided by exp(−barrier/kT), so it includes the zero-point energy, which the barrier leaves out. Every method's rate has r²SCAN's prefactor, in which any other mode within 15 cm⁻¹ of zero counts as 15. The modes are the whole cell's, at the lower cutoff. Structures and charges are r²SCAN's. A way that was still unjoined after a few rounds of NEBs was dropped, unless those put it under every joined hop, in which case more were run. In, Ga and Zn count as bonded to O, F or N within 2.65, 2.35 and 2.5 Å, and to Cl within 0.35 more. Two anions are bonded within 2.1 Å, or 2.3 with Cl. A metal's count of O leaves out an added O₂. Its bond to O is broken or made if it passes that length by 0.15 Å on both sides.", "film's_making": "The film is modelled by 7 cubic, periodic and stoichiometric cells of 153 atoms, with no surface and no hydrogen of their own. A learned potential cooled each from a melt, at 30 K/ps from 1,900 to 700 K, at no pressure. Most compositions were cooled more slowly, but those like this one then tend to crystallise. 3 more of this film's cells were dropped for beginning to crystallise. r²SCAN relaxed the cells to zero pressure, though a cube keeps a shear stress of about 1 GPa, and aged them: it put a vacancy (neutral, and +2) or a proton at each O, or a hydride beside each metal atom, relaxed, undid that and relaxed again, and kept any form that was over 0.04 eV lower with no O–O or metal–metal bond. A wider search can still find lower ones. A sputtered or ALD film isn't made so, and its structure may differ.", "known_errors": "At 14 sites of seven such defects in two compositions, r²SCAN's search was repeated with about twice the starts and paths. Two, of F and Cl in an O's place, found lower starts and hadn't ended. Of the others' 14 lowest barriers, eight stayed within 0.05 eV, and six fell, by 3 to 23%, so a lower hop is often missed. Converged again in cells four times as large, in r²SCAN at the lower cutoff, 13 barriers moved by 0.06 eV (root mean square; 4% of their mean), and one of them by about 20%. Another, which moves 26 atoms, didn't converge there. At the same structures, 94 r²SCAN barriers, none of them O₂'s, differed in VASP by 0.05 eV (root mean square; 4% of their mean), and the oxide ion's by 9%. Against the RPA at the same structures, 131 barriers of F, Cl, N₂ and the oxide ion differed by 8% in r²SCAN, 4% in HSE06, 5% in DD-PBE0 and 14% in HISS (root mean squares, over their mean of 1.3 eV). But 31 of a peroxide were on average 5% under the RPA's in r²SCAN, and 28% over it in HSE06, 33% in DD-PBE0 and 55% in HISS. These defects' prefactors weren't tested, and nor was the harmonic approximation.", "lab_check": "We know of no measured barrier or rate that is surely this defect's, so these values are unchecked.", "cell": {"atoms": "In18 Zn54 O81", "side_Å": 12.42, "film's_density_g/cm³": 6.03}, "site": "cell 7, site 129, an O that was chosen at random, apart from its cell's others", "charges": [{"charge": "−2", "start": {"it_is": "an oxide ion", "its_anions": [{"atom": "O", "its_metals_(and_how_many_O_each_has)": "Zn at 1.98 Å (4 O), In at 2.08 Å (5 O), In at 2.14 Å (5 O), Zn at 2.25 Å (5 O)", "Bader_charge_e": -1.27}]}, "other_charges'_lowest_forms,_with_electrons_at_the_conduction_edge": {"0": {"away_Å": 5.0, "over_this_start,_with_that_move_but_no_barrier_eV": {"r²SCAN": 0.91, "HSE06": 1.28, "DD-PBE0": 1.9, "HISS": 2.09, "HSE06, relaxed": 1.32}}, "−1": {"away_Å": 0.2, "over_this_start,_with_that_move_but_no_barrier_eV": {"r²SCAN": 0.77, "HSE06": 1.18, "DD-PBE0": 1.5, "HISS": 1.74, "HSE06, relaxed": 1.19}}}, "search": "22 relaxations at neighbouring places, 31 NEBs and 30 saddles, some of which may be the same", "hops": [{"hop": "the spare oxide ion moves on", "the_spare's_place_moves,_whichever_O_takes_it,_by_Å": 5.09, "saddles_on_the_way": 3, "film's_change": {"furthest_move": "O by 1.76 Å", "move_over_0.5_Å": "3 O and 5 Zn", "bonds_broken": "1 In–O and 7 Zn–O", "bonds_made": "9 Zn–O"}, "saddle": {"its_unstable_mode_moves_most": "Zn", "moving_O's_metals": "Zn at 1.94 Å (4 O), Zn at 1.98 Å (4 O), Zn at 2.08 Å (5 O)", "atoms_within_3.5_Å_of_the_moving_O_xyz": "O 0.00 0.00 0.00; Zn 0.83 1.53 0.87; Zn 1.45 -0.97 -0.94; Zn -0.67 0.83 -1.79; O 1.18 0.32 -2.38; Zn -1.19 -1.26 2.35; O -2.61 0.78 -1.14; O 2.48 0.47 1.62; Zn -2.68 -1.15 -0.69; O -0.84 2.51 1.43; O 1.38 -2.71 -0.11; Zn -2.02 2.33 -0.05; Zn 2.24 1.77 -1.63; O -2.65 -1.64 1.17; O 1.81 2.92 -0.13; Zn -0.16 -3.27 -1.08; O -0.69 2.98 -1.61", "imaginary_wavenumber_cm⁻¹": 51}, "end": {"it_is": "an oxide ion", "its_anions": [{"atom": "O", "its_metals_(and_how_many_O_each_has)": "Zn at 1.93 Å (4 O), Zn at 1.95 Å (4 O), Zn at 1.97 Å (4 O)", "Bader_charge_e": -1.27}]}, "end_over_the_start_eV": {"r²SCAN": 0.28, "HSE06": 0.3, "DD-PBE0": 0.3, "HISS": 0.37, "HSE06, relaxed": 0.3}, "barrier_eV": {"r²SCAN": 0.63, "HSE06": 0.63, "DD-PBE0": 0.64, "HISS": 0.71, "HSE06, relaxed": 0.64}, "barrier's_range_across_methods": {"eV": 0.08, "percent_of_their_mean": 12}, "zero-point_change_eV": -0.03, "other_saddles_that_slow_it": [{"over_r²SCAN's_highest_eV": {"r²SCAN": -0.03, "HSE06": -0.02, "DD-PBE0": -0.02, "HISS": 0.05}, "imaginary_wavenumber_cm⁻¹": 41, "zero-point_change_eV": -0.05, "prefactor_THz": {"100 °C": 18.0, "250 °C": 15.0, "400 °C": 14.0}}], "rates": {"100 °C": {"prefactor_THz": 10.0, "log10_of_the_rate_per_second": {"r²SCAN": 4.3, "HSE06": 4.3, "DD-PBE0": 4.2, "HISS": 2.8, "HSE06, relaxed": 4.3}, "range_in_decades": 1.6}, "250 °C": {"prefactor_THz": 9.3, "log10_of_the_rate_per_second": {"r²SCAN": 6.7, "HSE06": 6.7, "DD-PBE0": 6.7, "HISS": 5.6, "HSE06, relaxed": 6.7}, "range_in_decades": 1.1}, "400 °C": {"prefactor_THz": 9.1, "log10_of_the_rate_per_second": {"r²SCAN": 8.1, "HSE06": 8.1, "DD-PBE0": 8.0, "HISS": 7.2, "HSE06, relaxed": 8.0}, "range_in_decades": 0.9}}, "notes": ["Its rates count the other saddle given too, while the barrier and the prefactor beside them are those of r²SCAN's highest alone. A height over it is from single points at both saddles, as the search left them, with spin tested only at a narrow gap. Relaxed HSE06 takes HSE06's."]}, {"hop": "the spare oxide ion moves on", "the_spare's_place_moves,_whichever_O_takes_it,_by_Å": 3.81, "saddles_on_the_way": 3, "film's_change": {"furthest_move": "Zn by 2.29 Å", "move_over_0.5_Å": "9 Zn and 11 O", "bonds_broken": "1 In–O and 12 Zn–O", "bonds_made": "2 In–O and 12 Zn–O"}, "saddle": {"its_unstable_mode_moves_most": "O", "moving_O's_metals": "Zn at 2.00 Å (5 O), In at 2.06 Å (6 O), In at 2.10 Å (5 O), Zn at 2.38 Å (5 O)", "atoms_within_3.5_Å_of_the_moving_O_xyz": "O 0.00 0.00 0.00; Zn -0.50 1.37 1.36; In -1.07 -1.71 -0.45; In 1.75 0.79 -0.85; Zn 1.31 -1.21 1.57; O 1.07 0.57 2.33; O 0.95 2.46 0.09; Zn -1.98 1.45 -1.17; O -2.63 -0.37 -0.96; O 0.75 -2.74 0.22; O 0.07 -1.61 -2.43; O -2.39 0.69 2.03; Zn 0.03 0.12 -3.35; O 2.95 -0.94 -1.32; O -1.87 -2.45 1.41; Zn 2.32 2.00 1.54; Zn 1.80 -2.50 -1.65", "imaginary_wavenumber_cm⁻¹": 135}, "end": {"it_is": "an oxide ion", "its_anions": [{"atom": "O", "its_metals_(and_how_many_O_each_has)": "Zn at 2.08 Å (4 O), Zn at 2.10 Å (5 O), Zn at 2.12 Å (4 O), In at 2.21 Å (5 O), Zn at 2.24 Å (5 O)", "Bader_charge_e": -1.29}]}, "end_over_the_start_eV": {"r²SCAN": 0.63, "HSE06": 0.63, "DD-PBE0": 0.63, "HISS": 0.62, "HSE06, relaxed": 0.62}, "barrier_eV": {"r²SCAN": 1.01, "HSE06": 1.09, "DD-PBE0": 1.1, "HISS": 1.21, "HSE06, relaxed": 1.08}, "barrier's_range_across_methods": {"eV": 0.2, "percent_of_their_mean": 18}, "zero-point_change_eV": -0.02, "rates": {"100 °C": {"prefactor_THz": 6.5, "log10_of_the_rate_per_second": {"HSE06": -1.9, "DD-PBE0": -2.0, "HISS": -3.6, "HSE06, relaxed": -1.8}, "range_in_decades": 1.8}, "250 °C": {"prefactor_THz": 6.1, "log10_of_the_rate_per_second": {"HSE06": 2.3, "DD-PBE0": 2.2, "HISS": 1.1, "HSE06, relaxed": 2.3}, "range_in_decades": 1.3}, "400 °C": {"prefactor_THz": 6.0, "log10_of_the_rate_per_second": {"HSE06": 4.6, "DD-PBE0": 4.6, "HISS": 3.7, "HSE06, relaxed": 4.7}, "range_in_decades": 1.0}}, "notes": ["At the saddle, in r²SCAN, the highest filled level lies over the conduction edge or within 0.3 eV of it, so in a larger cell the band may take its electrons.", "Much of the cell rearranges on the way, so its barrier and prefactor may depend strongly on the cell's size."]}], "barriers_of_the_other_hops_that_were_found,_in_r²SCAN_at_the_lower_cutoff_eV": [1.06]}, {"charge": "0", "start": {"it_is": "a peroxide ion", "bonds": ["O–O at 1.489 Å"], "its_anions": [{"atom": "O", "its_metals_(and_how_many_O_each_has)": "Zn at 2.08 Å (5 O), In at 2.27 Å (6 O)", "Bader_charge_e": -0.68}, {"atom": "O", "its_metals_(and_how_many_O_each_has)": "Zn at 2.02 Å (4 O), Zn at 2.02 Å (4 O), Zn at 2.05 Å (4 O)", "Bader_charge_e": -0.75}]}, "other_charges'_lowest_forms,_with_electrons_at_the_conduction_edge": {"−1": {"away_Å": 5.0, "over_this_start,_with_that_move_but_no_barrier_eV": {"r²SCAN": -0.14, "HSE06": -0.1, "DD-PBE0": -0.4, "HISS": -0.35, "HSE06, relaxed": -0.14}}, "−2": {"away_Å": 5.0, "over_this_start,_with_that_move_but_no_barrier_eV": {"r²SCAN": -0.91, "HSE06": -1.28, "DD-PBE0": -1.9, "HISS": -2.09, "HSE06, relaxed": -1.32}}}, "search": "36 relaxations at neighbouring places, 14 NEBs and 16 saddles, some of which may be the same", "hops": [{"hop": "the O–O bond passes to another pair of O", "saddles_on_the_way": 1, "film's_change": {"furthest_move": "O by 1.45 Å", "move_over_0.5_Å": "2 O and 1 Zn", "bonds_broken": "3 Zn–O", "bonds_made": "1 Zn–O"}, "saddle": {"its_unstable_mode_moves_most": "O", "bonds": ["O–O at 1.776 Å"], "its_anions": [{"atom": "O", "its_metals_(and_how_many_O_each_has)": "Zn at 1.95 Å (4 O), Zn at 2.03 Å (5 O), Zn at 2.25 Å (5 O), In at 2.29 Å (6 O)", "Bader_charge_e": -0.95}, {"atom": "O", "its_metals_(and_how_many_O_each_has)": "Zn at 1.94 Å (5 O), In at 2.12 Å (6 O)", "Bader_charge_e": -0.66}], "moving_O's_metals": "Zn at 1.94 Å (5 O), In at 2.12 Å (6 O)", "atoms_within_3.5_Å_of_the_moving_O_xyz": "O 0.00 0.00 0.00; O 1.42 1.02 0.32; Zn -0.13 0.49 1.87; In 1.75 -1.09 -0.52; O -1.46 -1.61 0.19; Zn -0.76 -0.86 -2.70; O -0.07 -1.26 2.69; O 0.64 -2.08 -2.06; Zn -0.36 -2.99 -0.54; Zn 1.91 2.02 -1.28; O -1.65 1.68 2.09; O 1.31 -2.88 0.58; Zn -3.05 -0.92 -0.61; O 2.61 0.32 -2.01; Zn -1.77 -2.12 2.03", "imaginary_wavenumber_cm⁻¹": 290}, "end": {"it_is": "a peroxide ion", "bonds": ["O–O at 1.522 Å"], "its_anions": [{"atom": "O", "its_metals_(and_how_many_O_each_has)": "Zn at 1.99 Å (4 O), Zn at 2.01 Å (4 O), In at 2.46 Å (6 O)", "Bader_charge_e": -0.74}, {"atom": "O", "its_metals_(and_how_many_O_each_has)": "Zn at 1.94 Å (4 O), In at 2.14 Å (6 O)", "Bader_charge_e": -0.71}]}, "end_over_the_start_eV": {"r²SCAN": 0.5, "HSE06": 0.46, "DD-PBE0": 0.46, "HISS": 0.44, "HSE06, relaxed": 0.44}, "barrier_eV": {"r²SCAN": 1.26, "HSE06": 1.59, "DD-PBE0": 1.61, "HISS": 1.83, "HSE06, relaxed": 1.61}, "barrier's_range_across_methods": {"eV": 0.57, "percent_of_their_mean": 36}, "zero-point_change_eV": -0.02, "rates": {"100 °C": {"prefactor_THz": 23.0, "log10_of_the_rate_per_second": {"r²SCAN": -3.7, "HSE06": -8.2, "DD-PBE0": -8.4, "HISS": -11.4, "HSE06, relaxed": -8.4}, "range_in_decades": 7.7}, "250 °C": {"prefactor_THz": 22.0, "log10_of_the_rate_per_second": {"r²SCAN": 1.2, "HSE06": -2.0, "DD-PBE0": -2.2, "HISS": -4.3, "HSE06, relaxed": -2.2}, "range_in_decades": 5.5}, "400 °C": {"prefactor_THz": 21.0, "log10_of_the_rate_per_second": {"r²SCAN": 3.9, "HSE06": 1.4, "DD-PBE0": 1.3, "HISS": -0.4, "HSE06, relaxed": 1.2}, "range_in_decades": 4.3}}}], "barriers_of_the_other_hops_that_were_found,_in_r²SCAN_at_the_lower_cutoff_eV": [1.58, 1.92], "notes": ["In r²SCAN, HSE06, DD-PBE0, HISS and relaxed HSE06, another charge's lowest form lies under the top of every hop that was found, so it may sooner change its charge in a film that has free electrons. Doing so in place may take more."]}], "note_on_the_runs": "A run of rough relaxations has up to four, with the time of all and the steps of the longest.", "run_times": ["rough r²SCAN relaxations of a search, in our DFT code, 15 runs (154 atoms): 217 to 1,737 s each on 4 vCPUs (AMD EPYC, Intel Xeon).", "rough r²SCAN bands, with their saddles and descents, in our DFT code, 45 runs (154 atoms): 216 to 3,557 s each on 4 vCPUs (AMD EPYC, Intel Xeon).", "r²SCAN saddle search and single point, in our DFT code, 3 runs (154 atoms): 516 to 990 s each on 8 vCPUs (Intel Xeon).", "single points in HSE06, DD-PBE0, HISS, with the search for lower states, in our DFT code, 6 runs (154 atoms): 34 to 40 s each on one H100.", "HSE06 saddle search and single point, in our DFT code, 3 runs (154 atoms): 25 to 28 s each on one H100.", "r²SCAN relaxation and single point, in our DFT code, 3 runs (154 atoms): 422 to 580 s each on 8 vCPUs (Intel Xeon).", "HSE06 relaxation and single point, in our DFT code, 3 runs (154 atoms): 20 to 26 s each on one H100.", "the whole cell's rough r²SCAN force constants, by finite differences, in our DFT code, 6 runs (154 atoms): 147 to 204 s each on one H100.", "single points in r²SCAN, HSE06, DD-PBE0, HISS, with the search for lower states, in our DFT code, 2 runs (154 atoms): 45 to 56 s each on one H100."]}